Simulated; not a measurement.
{"formula": "Y6RhTe5", "space_group": "C2/m", "property": "plasma frequency and Fermi velocity", "method": {"name": "r²SCAN+rVV10", "program": "The DFT code and BoltzTraP2 26.3.1", "known_error": "In our tests on 28 metals, its plasma frequencies missed the measured ones by 13% in the median and were mostly too high, most of all in the magnets Fe and FeSn, at 1.7 and 2.6 times the measured."}, "notes": ["BoltzTraP2 interpolated the bands from 1241 irreducible k-points. The sums over the Fermi surface are at 300 K, without spin–orbit coupling. The plasma frequency is Drude's, unscreened. All electrons are taken to have one mean free path λ, which isn't calculated. Correlations that make electrons heavier are left out.", "These are the figures of the magnetic order that is given, and can change much with that order."], "caution": "The crystal's structure or ground state is in some doubt; see the notes after the results.", "structure": {"cell": {"a": 7.548, "b": 13.016, "c": 7.493, "beta": 109.51}, "sites": [["Y", "4i", 0.2176, 0, 0.7668], ["Y", "8j", 0.2198, 0.1479, 0.2215], ["Rh", "2a", 0, 0, 0], ["Te", "2d", 0, 0.5, 0.5], ["Te", "4g", 0, 0.336, 0], ["Te", "4h", 0, 0.1805, 0.5]], "relaxed_in": "r²SCAN+rVV10", "starting_structure": "a guess, made by putting other elements into another crystal's structure, and relaxing or resizing it with learned potentials"}, "values": {"plasma_frequency_eV": 1.43, "rms_fermi_velocity_1e5_m_per_s": 2.21, "resistivity_times_mean_free_path_1e-16_ohm_m2": 57.4, "lowest_plasma_frequency_eV": 1.23, "highest_plasma_frequency_eV": 1.59, "resistivity_times_mean_free_path_along_best_axis_1e-16_ohm_m2": 50.6, "resistivity_times_mean_free_path_along_worst_axis_1e-16_ohm_m2": 74.1, "spin_polarisation_of_current_percent": -53}, "ground_state": {"method": "r²SCAN+rVV10", "program": "dft", "energy_above_hull_meV_per_atom": 0, "magnetic_order": "ferromagnetic", "kind_of_order_is_decided_in_this_method": false}, "notes_on_the_results": {"notes": ["The plasma frequency is 1.59 eV along b, 1.46 at 2° from the normal to the bc plane and 1.23 at 2° from c, with a root mean square of 1.43.", "The resistivity times λ is 50.6 × 10⁻¹⁶ Ω m² along b, 52.5 at 8° from the normal to the bc plane and 74.1 at 8° from c, with a harmonic mean of 57.4.", "The mean plasma frequency is 0.69 eV for the majority spin and 1.26 eV for the minority spin, which add in squares. In these sums the two spins have 0.09 and 0.38 states per eV and atom, with root-mean-square velocities of 2.49 and 2.14 × 10⁵ m/s. With one relaxation time, the current's spin polarisation is 53%, in favour of the minority spin.", "The remaining notes are on the crystal's structure and ground state.", "The magnetic order is undecided, since the lowest states are too close to rank with confidence. DFT often gives a metal weak moments that the real one lacks, so this one's may not be real."]}, "run_times": {"this_property": ["r²SCAN+rVV10 single point with band energies, 8 runs (12 atoms, 294 k-points, spin-polarised): from 61 s (bands at 76 k-points) to 1.8 min (bands at 620 k-points) on 16 vCPUs (AMD EPYC), summing to 11 min.", "BoltzTraP2, band interpolation and Boltzmann transport, 4 runs (12 atoms): from 4 s (10 bands, 76 irreducible k-points) to 10 s (12 bands, 1,241 irreducible k-points) on 4 vCPUs (AMD EPYC), summing to 22 s.", "Together these used 3.0 vCPU-hours."]}}